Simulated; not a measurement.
{"material": "Pm-3m RuAl(111) on P2₁/m V₂O₅(001)", "family": "metals on semiconductors and insulators", "design": {"substrate": "V2O5", "film": "RuAl", "fit": 1}, "method": "One abrupt interface between two stoichiometric slabs in vacuum, at 0 K, with the film strained to the substrate. Indices are on the axes of each space group's standard setting. Each crystal was relaxed beforehand in r²SCAN+rVV10 in VASP. The learned potential PET-MAD ranked its faces and endings, and with D3 chose the arrangement, and but for magnetic metals and some other magnets set the film's thinning and inner displacements and each slab's far face, which DFT holds as they are. r²SCAN+rVV10 in our DFT code (PAW, 480 eV, dipole correction) relaxed up to 6 Å on each side of the interface, and the same atoms of each slab alone, for up to three pairs of endings. The values are those of the pair with the highest work of separation less the cost of its two cuts, which is the potential's less what the bare slabs gain in DFT. Band edges are those of the unstrained bulk crystals in HSE06, plus any spin–orbit shift from r²SCAN in VASP, lined up by the atoms' potentials in each slab's middle, and followed to the interface along any field there.", "check_against_measurements": {"summary": "The barriers were compared with published measurements on 249 pairs, whatever face was measured and with a pair's two barriers related by its measured gap, and were 0.45 eV off for electrons and 0.53 for holes (root mean square), with the largest misses on wide gaps. Their differences between two substrates under one metal beat predicting none, though for electrons only narrowly without the gaps of over 5 eV, but those between two metals on one substrate didn't: they were 0.44 eV off against 0.38, though 70% of those measured at 0.2 eV or more had the right sign. The works were compared with those of 62 pairs, mostly from liquid drops on ceramics or glass and then raised by 28% (the median by which the solid metals' calculated surface energies exceed their liquids' measured surface tensions), and were 0.76 J/m² too high on average, most of all on nitrides, SiC and diamond, and their differences were worse than predicting none (1.04 against 0.54 J/m²). The dipole is unchecked. Where two metals' barriers were calculated to differ by 0.65 eV or more, the measured difference was typically a third of that, so a ranking of metals is the calculation's, and may not hold in real contacts. The 25 electron barriers that were calculated at 0.6 eV or less, with 1.5 eV or more for holes, were 0.5 eV too low on average. About a fifth of the library was added after this comparison: most of its magnets, ordered alloys and semimetals, every crystal of over 24 atoms, and those with Pr, Nd or a noble gas. Eleven electron barriers with those metals, seven of them Cr's, were then 0.77 eV off, or 0.43 without Cr on BN, which was 2.2 eV too low. Three more were stopped unfinished.", "properties": {"electron barrier": {"bar": "missed, with an error in a change of substrate of 0.63 eV, against a bar of 0.40 and 1.31 for predicting no change", "least_change_taken_as_resolved": "0.65 eV"}, "hole barrier": {"bar": "missed, with an error in a change of substrate of 0.80 eV, against a bar of 0.40 and 1.71 for predicting no change", "least_change_taken_as_resolved": "0.8 eV"}}, "failed": {"a barrier's change between two metals on one substrate": "an error of 0.44 eV, against a bar of 0.40 and 0.38 for predicting no change", "work of separation": "an error in a change of 1.04 J/m², against a bar of 0.45 and 0.54 for predicting no change"}}, "known_limit": "Against measurements of liquid metals on crystals with a gap, this method's works of separation did worse than predicting no change. They are those of ideal, clean faces, and can be many times the measured ones, above all on diamond, SiC and nitrides.", "warnings": ["Nothing tests how far the two crystals would react in time, or whether this interface could be grown. Other faces, endings or oxygen contents can give very different values."], "caution": "Some of these results are doubtful; see the notes after them.", "substrate": {"formula": "V2O5", "space_group": "P2_1/m", "lattice_lengths_A": [6.248, 3.549, 6.996], "face": "(001)", "cells_in_the_ending": 1, "outer_planes_before_relaxing": "O, VO at 1.5 Å, O₂ at 2.2 Å, V at 2.8 Å", "on_the_relaxed_bare_face": "each element's outermost atom lies at a depth of 0.0 Å for O and 1.5 Å for V", "hse06_gap_eV": 2.83, "r2scan_rvv10_gap_without_spin_orbit_coupling_eV": 1.75, "spin_orbit_coupling_included": false, "bare_ionisation_energy_eV": 9.77, "bare_electron_affinity_eV": 6.94}, "film": {"formula": "RuAl", "space_group": "Pm-3m", "lattice_lengths_A": [2.979, 2.979, 2.979], "face": "(111)", "cells_in_the_ending": 1, "outer_planes_before_relaxing": "Al, Ru at 0.9 Å, Al at 1.7 Å, Ru at 2.6 Å", "on_the_relaxed_bare_face": "each element's outermost atom lies at a depth of 0.0 Å for Al and 0.7 Å for Ru", "note": "The lattice lengths are the unstrained crystal's, and the bare levels the strained film's.", "bare_work_function_eV": 4.66}, "fit": "3 cells of RuAl(111) on 2 of V₂O₅(001), with [11-2] along [010], in 44.4 Å² and 126 atoms; the film is strained by −1.1% and −2.7% in the plane and +1.6% along its normal", "values": {"electron_barrier_eV": 0.3, "hole_barrier_eV": 2.53, "work_of_separation_J_per_m2": 2.26, "shortest_distance_across_A": 1.77, "interface_dipole_eV": -2.57}, "standard_errors": {"electron_barrier_eV": 0.2, "hole_barrier_eV": 0.2, "interface_dipole_eV": 0.2}, "definitions": {"electron_barrier_eV": "The substrate's conduction edge less the Fermi level.", "hole_barrier_eV": "The Fermi level less the substrate's valence edge.", "work_of_separation_J_per_m2": "The energy to part the interface into two relaxed slabs, with the film still strained.", "shortest_distance_across_A": "The shortest distance between an atom of the substrate and one of the film.", "interface_dipole_eV": "How far joining raises the film's levels against the substrate's, from where a common vacuum level puts them.", "standard_errors": "Rough allowances for tied endings, a field in a slab, charge in r²SCAN's bands or a semimetal's gap on the k-mesh. They aren't statistical, and leave out the method's own error."}, "search": ["the learned potential PET-MAD, with D3's dispersion, relaxed 32 placings of 2 pairs of endings, and has a work of separation of 2.38 J/m² for this one", "V₂O₅ ends, before relaxing and in one cell of its face, in O, VO at 1.5 Å, O₂ at 2.2 Å, V at 2.8 Å", "RuAl ends, before relaxing and in one cell of its face, in Al, Ru at 0.9 Å, Al at 1.7 Å, Ru at 2.6 Å"], "other_endings": ["in the same DFT with RuAl ending in Ru, Al at 0.9 Å, Ru at 1.7 Å, Al at 2.6 Å, which ranks 0.24 J/m² behind: electron barrier 0.31 eV, hole barrier 2.52 eV, dipole −2.86 eV and work of separation 2.01 J/m², with a bare work function of 4.39 eV for RuAl and Al–O nearest across (its joined cell's furthest atom, of O, moved 0.87 Å; less sure, for charge in r²SCAN's own bands)"], "bonding": "shortest distance across 1.77 Å (Al–O, the film's atom first); contacts within 1.17 times their covalent radii and 0.7 Å of both atoms' shortest: Al–O 9.0 per nm² at 1.77–1.83 Å, Ru–O 4.5 per nm² at 2.12–2.15 Å", "structure": {"cell_A": [[-7.098, 0.0, 0.0], [-3.549, -6.248, 0.0], [0.0, 0.0, 46.08]], "symbols": "O O V O O V O O V O O V O O O O V O O V O O V O O V O O O O V O O V O O V O O V O O O O V O O V O O V O O V O O O O V O O V O O V O O V O O O O V O O V O O V O O V O O Ru Al Ru Al Ru Al Ru Al Ru Al Ru Al Ru Al Ru Al Ru Al Ru Al Ru Al Ru Al Ru Al Ru Al Ru Al Ru Al Ru Al Ru Al Ru Al Ru Al Ru Al", "substrate_atoms": 84, "positions_from_the_learned_potential_A": [[-4.43, -4.37, 6.6], [-4.44, -0.36, 7.98], [-4.43, -4.76, 8.1], [-6.21, -4.74, 8.71], [-4.44, -2.87, 8.84], [-4.44, -1.34, 9.4], [-6.21, -1.04, 9.86], [-4.44, -5.43, 10.34], [-6.21, -5.11, 10.79], [-6.21, -3.58, 11.32], [-4.44, -1.72, 11.49], [-6.21, -1.68, 12.09], [-6.21, -6.1, 12.22], [-4.44, -4.3, 13.59], [-6.21, -2.1, 13.6], [-4.44, -0.3, 14.97], [-4.44, -4.69, 15.11], [-6.21, -4.69, 15.71], [-4.44, -2.82, 15.87], [-4.44, -1.27, 16.4], [-6.21, -0.96, 16.87], [-4.44, -5.4, 17.31], [-6.21, -5.09, 17.78], [-6.21, -3.54, 18.32], [-4.44, -1.67, 18.47], [-6.21, -1.67, 19.07], [-6.21, -6.06, 19.21], [-4.44, -4.26, 20.58], [-6.21, -2.06, 20.59], [-4.46, -0.25, 21.97], [-4.42, -4.6, 22.1], [-6.21, -4.65, 22.72], [-4.42, -2.78, 22.84], [-4.46, -1.23, 23.33], [-6.23, -1.0, 23.89], [-4.41, -5.39, 24.43], [-6.21, -5.17, 24.69], [-6.24, -3.57, 25.28], [-4.44, -1.66, 25.38], [-6.25, -1.87, 25.75], [-6.19, -5.96, 26.41], [-6.38, -2.13, 27.5], [-7.98, -4.37, 6.6], [-0.89, -0.36, 7.98], [-7.98, -4.76, 8.1], [-9.76, -4.74, 8.71], [-7.99, -2.87, 8.84], [-0.89, -1.34, 9.4], [-2.66, -1.04, 9.86], [-7.99, -5.43, 10.34], [-9.76, -5.11, 10.79], [-2.66, -3.58, 11.32], [-7.99, -1.72, 11.49], [-2.66, -1.68, 12.09], [-9.76, -6.1, 12.22], [-7.99, -4.3, 13.59], [-2.66, -2.1, 13.6], [-0.89, -0.3, 14.97], [-7.99, -4.69, 15.11], [-9.76, -4.69, 15.71], [-7.99, -2.82, 15.87], [-0.89, -1.27, 16.4], [-2.66, -0.96, 16.87], [-7.99, -5.4, 17.31], [-9.76, -5.09, 17.78], [-2.66, -3.54, 18.32], [-7.99, -1.67, 18.47], [-2.66, -1.67, 19.07], [-9.76, -6.06, 19.21], [-7.99, -4.26, 20.58], [-2.66, -2.06, 20.59], [-0.88, -0.25, 21.98], [-8.0, -4.6, 22.1], [-2.66, -4.66, 22.77], [-8.02, -2.79, 22.85], [-0.9, -1.23, 23.34], [-2.68, -0.9, 23.89], [-8.0, -5.41, 24.39], [-9.75, -5.1, 24.85], [-2.64, -3.58, 25.5], [-0.95, -1.63, 25.41], [-2.71, -1.6, 25.85], [-9.67, -6.14, 26.36], [-2.9, -1.98, 27.57], [-3.58, -1.04, 39.48], [-2.41, -3.12, 38.74], [-8.33, -5.2, 37.94], [-3.6, -1.03, 37.01], [-2.42, -3.12, 36.14], [-8.34, -5.2, 35.3], [-3.61, -1.03, 34.43], [-2.43, -3.12, 33.55], [-8.35, -5.19, 32.7], [-3.62, -1.04, 31.85], [-2.4, -3.13, 30.93], [-8.34, -5.19, 30.09], [-3.63, -1.03, 29.24], [-2.31, -3.42, 28.42], [-3.58, -5.2, 39.48], [-5.96, -1.03, 38.74], [-4.79, -3.12, 37.94], [-3.6, -5.2, 37.01], [-5.97, -1.03, 36.14], [-4.79, -3.12, 35.3], [-3.61, -5.2, 34.43], [-5.98, -1.03, 33.52], [-4.8, -3.11, 32.7], [-3.63, -5.2, 31.87], [-5.99, -1.0, 30.86], [-4.79, -3.06, 30.2], [-3.79, -5.15, 29.33], [-5.95, -0.46, 28.1], [-7.13, -3.12, 39.48], [-5.96, -5.2, 38.74], [-1.24, -1.04, 37.94], [-7.15, -3.12, 37.01], [-5.97, -5.2, 36.14], [-1.24, -1.03, 35.3], [-7.16, -3.12, 34.43], [-5.98, -5.21, 33.54], [-1.25, -1.04, 32.69], [-7.15, -3.12, 31.8], [-6.01, -5.23, 30.92], [-1.24, -1.1, 30.1], [-7.03, -3.2, 29.12], [-6.11, -5.34, 28.11]], "relaxed_positions_A": [[-4.43, -4.37, 6.6], [-4.44, -0.36, 7.98], [-4.43, -4.76, 8.1], [-6.21, -4.74, 8.71], [-4.44, -2.87, 8.84], [-4.44, -1.34, 9.4], [-6.21, -1.04, 9.86], [-4.44, -5.43, 10.34], [-6.21, -5.11, 10.79], [-6.21, -3.58, 11.32], [-4.44, -1.72, 11.49], [-6.21, -1.68, 12.09], [-6.21, -6.1, 12.22], [-4.44, -4.3, 13.59], [-6.21, -2.1, 13.6], [-4.44, -0.3, 14.97], [-4.44, -4.69, 15.11], [-6.21, -4.69, 15.71], [-4.44, -2.82, 15.87], [-4.44, -1.27, 16.4], [-6.21, -0.96, 16.87], [-4.44, -5.4, 17.31], [-6.21, -5.09, 17.78], [-6.21, -3.54, 18.32], [-4.44, -1.67, 18.47], [-6.21, -1.67, 19.07], [-6.21, -6.06, 19.21], [-4.44, -4.26, 20.58], [-6.21, -2.06, 20.59], [-4.45, -0.25, 21.98], [-4.42, -4.59, 22.1], [-6.21, -4.67, 22.73], [-4.43, -2.79, 22.83], [-4.46, -1.24, 23.34], [-6.23, -1.0, 23.92], [-4.41, -5.39, 24.39], [-6.21, -5.17, 24.69], [-6.23, -3.59, 25.32], [-4.44, -1.69, 25.39], [-6.24, -1.87, 25.8], [-6.17, -6.0, 26.39], [-6.39, -2.06, 27.56], [-7.98, -4.37, 6.6], [-0.89, -0.36, 7.98], [-7.98, -4.76, 8.1], [-9.76, -4.74, 8.71], [-7.99, -2.87, 8.84], [-0.89, -1.34, 9.4], [-2.66, -1.04, 9.86], [-7.99, -5.43, 10.34], [-9.76, -5.11, 10.79], [-2.66, -3.58, 11.32], [-7.99, -1.72, 11.49], [-2.66, -1.68, 12.09], [-9.76, -6.1, 12.22], [-7.99, -4.3, 13.59], [-2.66, -2.1, 13.6], [-0.89, -0.3, 14.97], [-7.99, -4.69, 15.11], [-9.76, -4.69, 15.71], [-7.99, -2.82, 15.87], [-0.89, -1.27, 16.4], [-2.66, -0.96, 16.87], [-7.99, -5.4, 17.31], [-9.76, -5.09, 17.78], [-2.66, -3.54, 18.32], [-7.99, -1.67, 18.47], [-2.66, -1.67, 19.07], [-9.76, -6.06, 19.21], [-7.99, -4.26, 20.58], [-2.66, -2.06, 20.59], [-0.88, -0.25, 21.99], [-7.99, -4.59, 22.1], [-2.66, -4.66, 22.75], [-8.0, -2.79, 22.83], [-0.89, -1.24, 23.35], [-2.67, -0.94, 23.92], [-8.0, -5.4, 24.37], [-9.75, -5.11, 24.81], [-2.65, -3.59, 25.46], [-0.93, -1.67, 25.41], [-2.7, -1.66, 25.87], [-9.68, -6.14, 26.32], [-2.91, -1.99, 27.6], [-3.58, -1.04, 39.61], [-2.41, -3.12, 38.87], [-8.33, -5.2, 38.06], [-3.6, -1.04, 37.14], [-2.42, -3.12, 36.27], [-8.34, -5.2, 35.43], [-3.61, -1.04, 34.56], [-2.42, -3.12, 33.65], [-8.33, -5.19, 32.81], [-3.62, -1.04, 31.95], [-2.42, -3.14, 31.02], [-8.36, -5.19, 30.19], [-3.62, -0.97, 29.32], [-2.43, -3.42, 28.53], [-3.58, -5.2, 39.61], [-5.95, -1.04, 38.87], [-4.78, -3.12, 38.06], [-3.6, -5.2, 37.14], [-5.97, -1.04, 36.27], [-4.79, -3.12, 35.43], [-3.61, -5.2, 34.56], [-5.97, -1.03, 33.62], [-4.8, -3.11, 32.82], [-3.62, -5.21, 32.04], [-5.98, -0.98, 30.94], [-4.8, -3.02, 30.31], [-3.85, -5.16, 29.51], [-6.11, -0.33, 28.08], [-7.13, -3.12, 39.61], [-5.95, -5.2, 38.87], [-1.23, -1.04, 38.06], [-7.15, -3.12, 37.14], [-5.97, -5.2, 36.27], [-1.24, -1.04, 35.43], [-7.15, -3.12, 34.56], [-5.97, -5.21, 33.63], [-1.24, -1.06, 32.79], [-7.14, -3.12, 31.88], [-6.0, -5.23, 31.01], [-1.23, -1.15, 30.19], [-7.03, -3.27, 29.21], [-5.92, -5.36, 28.07]], "largest_force_eV_per_A": 0.021}, "notes_on_the_results": {"warnings": ["The Fermi level has reached r²SCAN's own conduction band, whose carriers hold it back, so the barriers are less sure. The edges are read just behind the relaxed atoms."]}, "run_times": ["structure search with the learned potential PET-MAD and D3 (126 atoms): 236 s on 16 vCPUs (Intel Xeon).", "r²SCAN+rVV10 potentials and edges of a bulk crystal in our DFT code (14 atoms): 6 s on 16 vCPUs (AMD EPYC).", "HSE06 band edges of a bulk crystal in our DFT code (14 atoms): 11 s on 16 vCPUs (AMD EPYC).", "r²SCAN+rVV10 relaxation of a slab in our DFT code, 6 runs (42 to 126 atoms): 99 to 3,687 s each on 16 vCPUs (AMD EPYC, Intel Xeon).", "r²SCAN+rVV10 single point of a slab in our DFT code, 5 runs (42 to 126 atoms): 56 to 482 s each on 16 vCPUs (AMD EPYC, Intel Xeon)."]}